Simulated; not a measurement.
{"formula": "Y2O2(SeO4)", "space_group": "I4_1/acd", "property": "band gap", "method": {"name": "HSE06, without phonons or spin–orbit coupling, but for the values that name the coupling", "program": "dft"}, "notes": ["HSE06's band edges were sought on its k-mesh, at points where the ground state's bands lie at or near their edges, and where its own levels pointed to a narrower gap. So a place that symmetry doesn't fix is usually taken from those bands, and is only rough.", "Coordinates of k are in the reciprocal axes of the conventional cell."], "structure": {"origin_choice": 2, "cell": {"a": 5.54, "c": 29.59}, "sites": [["Y", "16d", 0, 0.25, 0.0375], ["Se", "8a", 0, 0.25, 0.375], ["O", "16e", 0.2403, 0, 0.25], ["O", "32g", 0.1598, 0.0877, 0.8387]], "relaxed_in": "r²SCAN", "starting_structure": "a guess, made by putting other elements into another crystal's structure, and relaxing or resizing it with learned potentials"}, "values": {"band_gap_eV": 4.75, "gap_type": "indirect", "valence_top_at": "near k = (0.46, 0, 0.17)", "conduction_bottom_at": "Γ", "least_direct_gap_eV": 4.82, "least_direct_gap_at": "Γ", "band_gap_with_spin_orbit_eV": 4.75}, "ground_state": {"method": "r²SCAN", "program": "dft", "energy_above_hull_meV_per_atom": 0, "band_gap_eV": 3.58, "magnetic_order": "none"}, "notes_on_the_results": {"notes": ["Spin–orbit coupling doesn't change the gap in r²SCAN on this structure, and so is taken not to change HSE06's."], "on_the_method": {"known_error": "In our tests on crystals other than halides to which it gave 4 to 6 eV, HSE06 missed 14 measured band gaps by 0.4 eV on average, nearly always too narrow, and 28 edges of absorption by as much, either way."}}, "run_times": {"this_property": ["HSE06 single point with band energies (36 atoms, 25 k-points, bands at 3 k-points): 56 s on 16 vCPUs (AMD EPYC).", "r²SCAN+SOC single point with band energies (36 atoms, 25 k-points, with a search for the band edges over many further k-points): 26 s on 16 vCPUs (AMD EPYC).", "Together these used 22 vCPU-minutes.", "Of these, the runs added for a study of the band edges with spin–orbit coupling (methods run: r²SCAN+SOC) used 6.9 vCPU-minutes.", "A calculation may also rest on runs that weren't added for it."]}}